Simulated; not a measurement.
{"formula": "RaMgGe", "space_group": "P4/nmm", "property": "orbital make-up of the electronic states", "method": {"name": "r²SCAN, with Löwdin's projections of the states", "program": "our DFT code", "known_error": "In our tests on 61 crystals, our DFT code and VASP agreed within 0.05 eV on a centre and 1 point on a share nine times in ten, but another choice of orbitals often changes a share by 10 to 60% of itself, and typically moves a centre by 0.1 eV, or by 0.3 for an early metal's d and 0.7 for a metal's p."}, "notes": ["Our DFT code projects the states on free atoms' orbitals, made orthogonal by Löwdin's method, and our own script averages over energy, so counts and shares are approximate.", "A shell's centre is the mean energy of the middle 80% of its filled states, over all its element's atoms, and its marks are the means around their 10% and 90% points. Its count includes its share of the bonds, so a formally empty shell has one too.", "Energies are from the Fermi level, and states are counted down to −17 eV. A shell may have gaps between its marks, so its centre is a mean and needn't be a level. Weight in a distant band can pull a mark far out, and the centre too.", "Densities of states are of both spins, and are converged to about 5%, except beside narrow peaks and in dips. Those at the Fermi level are averaged over about 0.1 eV, so beside a steep edge they take in its tail.", "The rest of the states lies in shells that aren't named, such as most elements' outer s, or in no orbital, as between the atoms. Most metals' empty p shells aren't projected on, so their neighbours' counts and shares take in part of that weight.", "The empty d shell of Ra is projected on for the shares, and not for the counts.", "The d shell of Ra is wide enough to take in part of the neighbours' states, so its weight at the Fermi level can be too high.", "The values leave out spin–orbit coupling.", "The remaining notes are on the crystal's structure and ground state.", "Nearly all the compounds of Ra from which the hull is built are copies of like elements' compounds, so a missing competing phase is likelier than usual."], "structure": {"origin_choice": 2, "cell": {"a": 4.734, "c": 8.166}, "sites": [["Ra", "2c", 0.25, 0.25, 0.3374], ["Mg", "2a", 0.75, 0.25, 0], ["Ge", "2c", 0.25, 0.25, 0.8036]], "relaxed_in": "r²SCAN", "starting_structure": "a guess, made by putting other elements into another crystal's structure, with its cell estimated from like compounds, by learned potentials and a fit to DFT's volumes"}, "values": {"filled_shells": {"Ge 4s": {"electrons_per_atom": 1.8, "centre_eV": -7.94, "lower_mark_eV": -8.6, "upper_mark_eV": -5.7}, "Ge 4p": {"electrons_per_atom": 4.4, "centre_eV": -1.73, "lower_mark_eV": -3.4, "upper_mark_eV": -0.7}}, "states_at_the_fermi_level_per_eV_per_atom": 0.081, "mean_states_per_eV_per_atom_in_ranges_from_the_fermi_level": {"−1.5 to 0 eV": 0.62, "−0.3 to 0 eV": 0.1, "0 to 0.3 eV": 0.064, "0 to 1.5 eV": 0.45}, "shares_at_the_fermi_level_percent": {"Ge 4p": 61, "Ra 6d": 32, "the rest": 6}, "states_at_the_fermi_level_per_eV_per_atom_of_its_element": {"Ra 6d": 0.077, "Ge 4s": 0.001, "Ge 4p": 0.15}}, "ground_state": {"method": "r²SCAN", "program": "our DFT code", "energy_above_hull_meV_per_atom": 0, "magnetic_order": "none"}, "notes_on_the_results": {"notes": ["Within 1.5 eV of the Fermi level the density of states, per eV and atom and averaged over about 0.1 eV, is highest (1.24) at −1.40 eV. It stays above half of that from −1.78 to −0.83 eV, which reaches beyond those 1.5 eV. Within 1.5 eV of the Fermi level it is lowest (0.064) at +0.15 eV."]}, "run_times": {"this_property": ["Our DFT code, r²SCAN single point with density of states, 2 runs (6 atoms, 320 k-points, 1,568-point k-mesh for the density of states): 96 s each on 4 vCPUs (Intel Xeon).", "Of these, the runs added for the analysis of the shells (methods run: r²SCAN) used 6.4 vCPU-minutes.", "Of these, the runs added for the analysis of the Fermi level (methods run: r²SCAN) used 6.4 vCPU-minutes.", "A calculation may also rest on runs that weren't added for it."]}}